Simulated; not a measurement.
{"series": "Thermal ALD on ZrSi₂(021) from Zr(CH3)2Cp2", "what_changes": "the co-reactant", "about": "These values are gathered from the members' own records, and the series may have further members that aren't given here. A pair of members is compared in the methods that have both. The methods disagree on it if two put it in opposite orders, each by more than any stated margin, and it's otherwise too close to tell if one is within that margin. Signs are counted likewise. A percentage is null where the mean size is within the margin. Agreement between methods doesn't show that they're right.", "quantities": [{"quantity": "the width of the film's window of self-limited growth up to 400 °C, in K (25 for each temperature in it)", "methods_and_checks": ["Our own mean-field simulations of thermal ALD on one face of the film, every 25 °C from 50 to 650 °C, with rate constants from plane-wave DFT: rev-vdW-DF2's structures and vibrations, and each functional's single points. Doses are 10 Pa of the precursor for 2 s and 100 Pa of each co-reactant for 10 s. optB88-vdW is close kin to rev-vdW-DF2, and RPBE has no dispersion, which can give a molecule a false barrier to landing. The model has only the film's own surface and buries free carbon only where a quantity says so, so it can miss the decomposition that ends a real window. It assumes that by-products never return, so that an uphill cycle can run, that a dose of Si or B limits itself, and that just one layer of a compound film can react in a cycle, and mixes freely. It also assumes that H and a co-reactant's own species don't crowd the precursor's, though in DFT's layers they do. Many windows rest on that, so a note gives rev-vdW-DF2's value with shared crowding where it differs. Each cycle has its own list of steps, whose choice can change a carbon-bearing precursor's growth hundreds of times, and decide whether there is any. A full layer can jam, since a step's products need their whole size in it, which can give a false lack of growth. Growth can be very sensitive to those sizes: making one residue 7% smaller cut one cycle's a hundredfold, and giving fragments that differ only in H their own sizes, in place of one, moved some onsets by over 200 K, in several functionals alike. Growth counts as the film's where it's near its composition, the precursor doesn't go on depositing with its residues, and no one foreign solid stays favoured, with over one atom a nm² of its foreign elements on the face, through all the doses (in unlimited growth, the precursor's) of the last cycle, or of most of the last ones where they swing. One usually is after some dose, so a real film may be impure. Growth doesn't count as self-limited where a longer dose of the precursor, or of a co-reactant with Al or Zn, was found to raise the deposit steeply, to several layers. All four functionals put every checked deposition from a halide, a carbonyl or RuO4 too far uphill, by about half of its enthalpy's mean size, so a lack of growth, or etching, may be false even where they agree. This model missed our pass mark against published processes (70% of each outcome right, and temperatures within 50 K, better than guessing their median and 75% in order). So did an earlier version, whose cases guided its changes. It ran at its own doses, on flat faces, and is fitted to no case, but wasn't built blind to any. Growth counted, self-limited or not, at any temperature that the paper tried, unless one foreign solid stayed favoured. The figures are rev-vdW-DF2's. Its new cases are too few for a pass. Of 6 processes that grew the metal, it grew it in 3, but all of those are just old cases with one more dose. In 6 that grew an oxide or a nitride, it grew no metal, but nothing else either. For 7 precursors, its temperatures of decomposition were a mean 219 K from the published ones (42% of the absolute temperature; +162 K with its sign), or 120 K (23%; +40 K) if their carbon can become graphite, against 85 K for guessing their median. Many of the published ones are only upper bounds, and one is disputed. On the old cases, which are no test of the changes, it grew the metal in 19 of the 24 that did (RPBE in 4, and rev-vdW-DF2 in 2 if every adsorbate crowds every other), and wrongly in 3 of the 11 that didn't. It was off by 78 K (16%; +58 K) in 18 lowest reported temperatures of growth, against 47 K for guessing, and by 267 K (50%; +255 K) in 8 of decomposition, or 126 K (24%; +37 K) with graphite, against 86 K. Temperatures outside 50 to 650 °C count as those ends, and without graphite 9 of the 15 precursors didn't decompose below 650 °C. Most of the processes that grew the metal burn the ligands of Ru, Rh or Ir, and none confirms the model's growth from a chloride, or of a silicide or an aluminide. The model also missed our pass mark on published processes for Co, Cu, Ni, Pt, W and four nitrides, with no silicide or aluminide among them. They were listed beforehand, but the model was then changed after runs on closely related cycles, and a few weren't calculated. In rev-vdW-DF2 it grew the metal in 13 of 15 that did (7 if every adsorbate crowds every other, and 4 in RPBE), though two of those were only a Cu precursor's own decomposition. The count stayed at 13 until more of nitrogen's steps were added, which made it 14, but that came after these results had been seen, so the gain is no test. It grew the metal in just 2 of 12 more that had been set aside as poorer tests. It grew a conducting nitride in 2 of 10 that did, and only from 450 °C. Of 28 that gave an oxide, another nitride or nothing, it wrongly grew the conductor in 11 (4 with that crowding), and nothing in 14. With O₂ or O₃ as the only co-reactant, all 12 processes of Co, Cu, Ni and W really gave oxides, but it gave the metal in 7. It was off by a mean 122 K (23% of the absolute temperature; +89 K with its sign) in 11 lowest reported temperatures of growth, most of all on the nitrides, against 79 K for guessing their median. In 11 temperatures of decomposition, many only bounds and none on Cu or Ni, it was off by 264 K (51%; +264 K), or 135 K (26%; +84 K) with graphite, against 66 K. Those figures count as 650 °C the 2 that didn't grow below that, and the 7 that didn't decompose (1 with graphite)."], "members": [{"member": "Si2Cl6 and then H2", "note": "The precursor's carbon has no sink in the model's main runs, so any that stays shuts the face, and limits the growth by assumption. A lack of deposition by the precursor alone, or a window's upper end, is therefore no sign that it's stable. In the other limit, if its carbon can also become graphite with no barrier, which may be too easy, the precursor alone first goes on depositing at 500 °C in rev-vdW-DF2. Only bare C atoms and chains become graphite, so any other fragments can jam the face, and delay that by over 100 K.", "rev-vdW-DF2": 0.0, "r²SCAN+rVV10": 0.0, "optB88-vdW": 0.0, "RPBE": 0.0}, {"member": "Si2H6", "note": "The precursor's carbon has no sink in the model's main runs, so any that stays shuts the face, and limits the growth by assumption. A lack of deposition by the precursor alone, or a window's upper end, is therefore no sign that it's stable. In the other limit, if its carbon can also become graphite with no barrier, which may be too easy, the precursor alone first goes on depositing at 500 °C in rev-vdW-DF2. Only bare C atoms and chains become graphite, so any other fragments can jam the face, and delay that by over 100 K.", "rev-vdW-DF2": 0.0, "r²SCAN+rVV10": 0.0, "optB88-vdW": 0.0, "RPBE": 0.0}, {"member": "Si3H8", "note": "The precursor's carbon has no sink in the model's main runs, so any that stays shuts the face, and limits the growth by assumption. A lack of deposition by the precursor alone, or a window's upper end, is therefore no sign that it's stable. In the other limit, if its carbon can also become graphite with no barrier, which may be too easy, the precursor alone first goes on depositing at 500 °C in rev-vdW-DF2. Only bare C atoms and chains become graphite, so any other fragments can jam the face, and delay that by over 100 K.", "rev-vdW-DF2": 0.0, "r²SCAN+rVV10": 0.0, "optB88-vdW": 0.0, "RPBE": 0.0}, {"member": "SiCl4 and then H2", "note": "The precursor's carbon has no sink in the model's main runs, so any that stays shuts the face, and limits the growth by assumption. A lack of deposition by the precursor alone, or a window's upper end, is therefore no sign that it's stable. In the other limit, if its carbon can also become graphite with no barrier, which may be too easy, the precursor alone first goes on depositing at 500 °C in rev-vdW-DF2. Only bare C atoms and chains become graphite, so any other fragments can jam the face, and delay that by over 100 K. ", "rev-vdW-DF2": 0.0, "r²SCAN+rVV10": 0.0, "optB88-vdW": 0.0, "RPBE": 0.0}, {"member": "SiH2Cl2", "note": "The precursor's carbon has no sink in the model's main runs, so any that stays shuts the face, and limits the growth by assumption. A lack of deposition by the precursor alone, or a window's upper end, is therefore no sign that it's stable. In the other limit, if its carbon can also become graphite with no barrier, which may be too easy, the precursor alone first goes on depositing at 500 °C in rev-vdW-DF2. Only bare C atoms and chains become graphite, so any other fragments can jam the face, and delay that by over 100 K. ", "rev-vdW-DF2": 0.0, "r²SCAN+rVV10": 0.0, "optB88-vdW": 0.0, "RPBE": 0.0}, {"member": "SiH2I2", "note": "The precursor's carbon has no sink in the model's main runs, so any that stays shuts the face, and limits the growth by assumption. A lack of deposition by the precursor alone, or a window's upper end, is therefore no sign that it's stable. In the other limit, if its carbon can also become graphite with no barrier, which may be too easy, the precursor alone first goes on depositing at 500 °C in rev-vdW-DF2. Only bare C atoms and chains become graphite, so any other fragments can jam the face, and delay that by over 100 K. ", "rev-vdW-DF2": 0.0, "r²SCAN+rVV10": 0.0, "optB88-vdW": 0.0, "RPBE": 0.0}, {"member": "SiH3CH3", "note": "The precursor's carbon has no sink in the model's main runs, so any that stays shuts the face, and limits the growth by assumption. A lack of deposition by the precursor alone, or a window's upper end, is therefore no sign that it's stable. In the other limit, if its carbon can also become graphite with no barrier, which may be too easy, the precursor alone first goes on depositing at 500 °C in rev-vdW-DF2. Only bare C atoms and chains become graphite, so any other fragments can jam the face, and delay that by over 100 K.", "rev-vdW-DF2": 0.0, "r²SCAN+rVV10": 0.0, "optB88-vdW": 0.0, "RPBE": 0.0}, {"member": "SiH3Cl", "note": "The precursor's carbon has no sink in the model's main runs, so any that stays shuts the face, and limits the growth by assumption. A lack of deposition by the precursor alone, or a window's upper end, is therefore no sign that it's stable. In the other limit, if its carbon can also become graphite with no barrier, which may be too easy, the precursor alone first goes on depositing at 500 °C in rev-vdW-DF2. Only bare C atoms and chains become graphite, so any other fragments can jam the face, and delay that by over 100 K.", "rev-vdW-DF2": 0.0, "r²SCAN+rVV10": 0.0, "optB88-vdW": 0.0, "RPBE": 0.0}, {"member": "SiH3N(CH3)2", "note": "The precursor's carbon has no sink in the model's main runs, so any that stays shuts the face, and limits the growth by assumption. A lack of deposition by the precursor alone, or a window's upper end, is therefore no sign that it's stable. In the other limit, if its carbon can also become graphite with no barrier, which may be too easy, the precursor alone first goes on depositing at 500 °C in rev-vdW-DF2. Only bare C atoms and chains become graphite, so any other fragments can jam the face, and delay that by over 100 K. Near or below the simulated amounts of N*, DFT's layers rebuild the face or react, so their saturation is unsure, and a real face may go on reacting.", "rev-vdW-DF2": 0.0, "r²SCAN+rVV10": 0.0, "optB88-vdW": 0.0, "RPBE": 0.0}, {"member": "SiH4", "note": "The precursor's carbon has no sink in the model's main runs, so any that stays shuts the face, and limits the growth by assumption. A lack of deposition by the precursor alone, or a window's upper end, is therefore no sign that it's stable. In the other limit, if its carbon can also become graphite with no barrier, which may be too easy, the precursor alone first goes on depositing at 500 °C in rev-vdW-DF2. Only bare C atoms and chains become graphite, so any other fragments can jam the face, and delay that by over 100 K.", "rev-vdW-DF2": 0.0, "r²SCAN+rVV10": 0.0, "optB88-vdW": 0.0, "RPBE": 0.0}, {"member": "SiH4 and then H2", "note": "The precursor's carbon has no sink in the model's main runs, so any that stays shuts the face, and limits the growth by assumption. A lack of deposition by the precursor alone, or a window's upper end, is therefore no sign that it's stable. In the other limit, if its carbon can also become graphite with no barrier, which may be too easy, the precursor alone first goes on depositing at 500 °C in rev-vdW-DF2. Only bare C atoms and chains become graphite, so any other fragments can jam the face, and delay that by over 100 K.", "rev-vdW-DF2": 0.0, "r²SCAN+rVV10": 0.0, "optB88-vdW": 0.0, "RPBE": 0.0}, {"member": "SiHCl3 and then H2", "note": "The precursor's carbon has no sink in the model's main runs, so any that stays shuts the face, and limits the growth by assumption. A lack of deposition by the precursor alone, or a window's upper end, is therefore no sign that it's stable. In the other limit, if its carbon can also become graphite with no barrier, which may be too easy, the precursor alone first goes on depositing at 500 °C in rev-vdW-DF2. Only bare C atoms and chains become graphite, so any other fragments can jam the face, and delay that by over 100 K. In rev-vdW-DF2 at 375 °C a dose converts or removes nearly all of the main solid in the one layer within reach, so with a deeper reach it might go on. Near or below the simulated amounts of Cl*, DFT's layers rebuild the face or react, so their saturation is unsure, and a real face may go on reacting.", "rev-vdW-DF2": 0.0, "r²SCAN+rVV10": 0.0, "optB88-vdW": 0.0, "RPBE": 0.0}], "agreement": {"margin": 25.0, "all methods but RPBE": {"on_each_member's_sign": {"agree": 0, "disagree": 0, "too_close_to_tell": 12}, "on_each_pair's_order": {"agree": 0, "disagree": 0, "too_close_to_tell": 66}}, "all methods": {"on_each_member's_sign": {"agree": 0, "disagree": 0, "too_close_to_tell": 12}, "on_each_pair's_order": {"agree": 0, "disagree": 0, "too_close_to_tell": 66}}, "r²SCAN+rVV10 against rev-vdW-DF2": {"on_each_member's_sign": {"agree": 0, "disagree": 0, "too_close_to_tell": 12}, "on_each_pair's_order": {"agree": 0, "disagree": 0, "too_close_to_tell": 66}, "mean_difference": 0.0, "mean_absolute_difference_as_percent_of_the_mean_size": null, "mean_absolute_difference_in_changes_between_members_as_percent_of_their_mean_size": null}, "optB88-vdW against rev-vdW-DF2": {"on_each_member's_sign": {"agree": 0, "disagree": 0, "too_close_to_tell": 12}, "on_each_pair's_order": {"agree": 0, "disagree": 0, "too_close_to_tell": 66}, "mean_difference": 0.0, "mean_absolute_difference_as_percent_of_the_mean_size": null, "mean_absolute_difference_in_changes_between_members_as_percent_of_their_mean_size": null}, "RPBE against rev-vdW-DF2": {"on_each_member's_sign": {"agree": 0, "disagree": 0, "too_close_to_tell": 12}, "on_each_pair's_order": {"agree": 0, "disagree": 0, "too_close_to_tell": 66}, "mean_difference": 0.0, "mean_absolute_difference_as_percent_of_the_mean_size": null, "mean_absolute_difference_in_changes_between_members_as_percent_of_their_mean_size": null}}}]}